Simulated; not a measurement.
{"formula": "Ca3Si9B36C", "space_group": "R3m", "property": "phonon spectrum", "method": {"name": "harmonic phonons by finite displacements in r²SCAN", "program": "The DFT code for the forces and phonopy 4.13 for the interpolation, with our own scripts for the force constants and sums", "known_error": "In our tests of r²SCAN on insulators without moments, the highest optical frequency at Γ, without any longitudinal shift, was typically 1.3% from the measured one (91 crystals) and the entropy at 298 K 1.2% (62), with nine in ten within about 6 and 4%, but one soft polar mode was 30% too low."}, "notes": ["The force constants are from frozen waves at 4 distinct wavevectors, on a superlattice that is at least 16 Å across.", "The LO–TO splitting is from Born charges and ε∞ found by perturbation theory with r²SCAN.", "The sums over the modes are given whether or not the crystal survives to each temperature, and leave out anharmonicity and thermal expansion.", "An instability between the calculated wavevectors could be missed, as could a weak one to a uniform strain.", "The Debye temperature is that of a Debye spectrum with the same mean frequency, and can lie far from the usual one, which rests on the sound waves.", "The dispersion's lines are in the reciprocal axes of the conventional cell, and run from Γ up to the wave that doubles the primitive cell. A point with * is interpolated, which is least sure for the lowest branches, and can make a real mode imaginary. At ζ = 0 the longitudinal modes have their shift for that direction. Only the lowest and the highest modes are listed, and … stands for the rest.", "Wavevectors q are in the reciprocal axes of the conventional cell.", "The remaining notes are on the crystal's structure and ground state.", "The gap in r²SCAN is typically 20 to 30% too narrow, by our tests."], "structure": {"cell": {"a": 10.146, "c": 16.558}, "sites": [["Ca", "9b", 0.1661, 0.8339, 0], ["Si", "3a", 0, 0, 0.0945], ["Si", "3a", 0, 0, 0.2364], ["Si", "3a", 0, 0, 0.7116], ["Si", "9b", 0.1325, 0.8675, 0.2728], ["Si", "9b", 0.1999, 0.8001, 0.7288], ["B", "9b", 0.0858, 0.9142, 0.5632], ["B", "9b", 0.1432, 0.8568, 0.3982], ["B", "9b", 0.1855, 0.8145, 0.6034], ["B", "9b", 0.2366, 0.7634, 0.4367], ["B", "18c", 0.0007, 0.1783, 0.8642], ["B", "18c", 0.0069, 0.2952, 0.5518], ["B", "18c", 0.0393, 0.3631, 0.4505], ["B", "18c", 0.1603, 0.4908, 0.1356], ["C", "3a", 0, 0, 0.6006]], "relaxed_in": "r²SCAN", "starting_structure": "a guess, made by putting other elements into another crystal's structure, and relaxing or resizing it with learned potentials"}, "values": {"has_imaginary_modes": false, "highest_frequency_cm-1": 1060, "optical_frequencies_at_gamma_cm-1": [169, 169, 175, 184, 184, 192, 200, 213, 213, 218, 218, 223, 244, 244, 288, 307, 307, 311, 311, 320, 333, 340, 355, 355, 368, 368, 368, 378, 378, 384, 384, 384, 402, 402, 421, 423, 424, 424, 441, 441, 441, 447, 452, 452, 464, 474, 474, 501, 501, 513, 528, 531, 531, 546, 546, 548, 568, 576, 576, 585, 585, 586, 586, 602, 602, 609, 618, 618, 628, 628, 655, 656, 663, 665, 665, 677, 677, 691, 697, 697, 698, 706, 706, 708, 708, 709, 723, 728, 728, 732, 744, 744, 744, 750, 750, 755, 756, 761, 761, 769, 769, 776, 781, 781, 794, 799, 816, 816, 820, 820, 840, 845, 845, 853, 853, 854, 860, 872, 872, 872, 879, 882, 889, 889, 898, 898, 898, 902, 902, 910, 910, 916, 949, 949, 953, 972, 972, 994, 994, 999, 1025, 1058, 1058, 1060], "frequencies_at_zone_boundary_cm-1": {"q = (0, 1/2, 1)": [138, 161, 173, 174, 177, 180, 187, 190, 191, 202, 212, 212, 212, 218, 234, 240, 268, 274, 285, 292, 296, 300, 321, 326, 328, 333, 357, 358, 360, 365, 367, 376, 387, 388, 389, 399, 402, 414, 419, 423, 435, 439, 440, 445, 447, 455, 458, 465, 466, 468, 482, 485, 497, 500, 535, 538, 548, 562, 564, 569, 570, 579, 581, 589, 589, 590, 611, 613, 618, 618, 627, 638, 640, 644, 655, 668, 674, 674, 674, 686, 693, 696, 696, 698, 698, 704, 707, 716, 718, 719, 724, 725, 728, 729, 735, 737, 742, 747, 758, 761, 762, 764, 767, 774, 786, 787, 790, 793, 799, 814, 815, 819, 825, 837, 838, 845, 851, 851, 860, 860, 864, 869, 872, 880, 888, 888, 890, 895, 897, 898, 900, 902, 910, 913, 920, 950, 950, 952, 970, 971, 990, 995, 996, 1030, 1058, 1058, 1059], "q = (1/2, 0, 1/2)": [144, 151, 156, 158, 172, 173, 181, 190, 193, 204, 206, 210, 213, 218, 237, 239, 243, 260, 271, 302, 304, 315, 318, 329, 346, 350, 355, 359, 361, 364, 370, 377, 385, 388, 389, 403, 404, 412, 420, 430, 432, 438, 445, 445, 449, 456, 458, 463, 465, 471, 477, 488, 491, 511, 541, 542, 558, 559, 562, 566, 570, 570, 582, 585, 589, 590, 606, 612, 613, 621, 622, 636, 640, 642, 662, 663, 664, 670, 677, 687, 694, 695, 698, 699, 701, 704, 706, 711, 717, 718, 721, 722, 732, 732, 738, 740, 745, 746, 757, 762, 762, 767, 769, 774, 781, 787, 790, 792, 798, 815, 817, 820, 821, 837, 838, 842, 850, 853, 859, 862, 869, 872, 873, 878, 885, 886, 889, 896, 897, 898, 899, 905, 912, 913, 918, 949, 950, 952, 971, 973, 992, 993, 997, 1027, 1057, 1058, 1060], "q = (0, 0, 3/2)": [157, 157, 170, 170, 180, 184, 184, 187, 192, 198, 198, 211, 211, 211, 219, 219, 233, 264, 264, 310, 313, 321, 321, 337, 339, 339, 348, 357, 370, 370, 381, 388, 388, 392, 393, 393, 401, 413, 413, 425, 425, 437, 437, 450, 455, 461, 461, 470, 476, 476, 480, 488, 500, 500, 529, 529, 537, 537, 550, 579, 579, 580, 586, 589, 589, 591, 605, 614, 614, 626, 626, 629, 629, 651, 651, 665, 665, 677, 677, 677, 692, 694, 694, 702, 707, 707, 711, 715, 715, 724, 726, 726, 738, 738, 741, 742, 747, 747, 758, 758, 760, 760, 765, 765, 778, 780, 793, 793, 802, 815, 815, 825, 825, 844, 844, 844, 850, 850, 855, 855, 868, 872, 872, 888, 888, 892, 892, 897, 897, 898, 900, 900, 909, 909, 918, 949, 949, 951, 970, 970, 990, 995, 995, 1033, 1058, 1058, 1058]}, "dispersion_cm-1": {"(ζ, 0, 0)": {"ζ = 0": [0, 0, 0, 169, 174, 175, 184, 184, 192, 200, 213, 213, 218, 219, 223, 244, 254, 288, 307, 307, "…", 994, 999, 1025, 1058, 1058, 1060], "ζ = 3/4*": [143, 149, 166, 173, 175, 182, 185, 188, 191, 199, 204, 214, 216, 217, 234, "…", 996, 1030, 1058, 1058, 1059], "ζ = 3/2": [138, 161, 173, 174, 177, 180, 187, 190, 191, 202, 212, 212, 212, 218, 234, "…", 996, 1030, 1058, 1058, 1059]}, "(ζ, ζ, 0)": {"ζ = 0": [0, 0, 0, 169, 174, 175, 184, 184, 192, 200, 213, 213, 218, 219, 223, 244, 254, 288, 307, 307, "…", 994, 999, 1025, 1058, 1058, 1060], "ζ = 1/3*": [138, 154, 165, 172, 177, 183, 188, 190, 192, 204, 206, 207, 217, 228, 232, "…", 997, 1028, 1057, 1058, 1059], "ζ = 1/2": [138, 161, 173, 174, 177, 180, 187, 190, 191, 202, 212, 212, 212, 218, 234, "…", 996, 1030, 1058, 1058, 1059]}, "(0, 0, ζ)": {"ζ = 0": [0, 0, 0, 169, 169, 176, 184, 184, 192, 202, 213, 213, 218, 218, 234, 244, 244, 288, 307, 307, 311, 311, 320, 333, "…", 994, 994, 999, 1026, 1058, 1058, 1060], "ζ = 3/4*": [102, 102, 169, 170, 170, 177, 184, 184, 192, 194, 208, 208, 218, 218, 239, 239, 239, 255, 283, 283, 325, 325, 326, "…", 994, 995, 995, 1030, 1058, 1058, 1059], "ζ = 3/2": [157, 157, 170, 170, 180, 184, 184, 187, 192, 198, 198, 211, 211, 211, 219, 219, 233, 264, 264, 310, 313, 321, 321, "…", 990, 995, 995, 1033, 1058, 1058, 1058]}}, "density_of_states": {"bin_width_cm-1": 100, "percent_of_modes": [0, 6, 7, 11, 12, 9, 12, 17, 15, 8, 3]}, "mean_frequency_cm-1": 611, "mean_frequency_by_element_cm-1": {"Ca": 201, "Si": 383, "B": 698, "C": 773}, "debye_temperature_of_the_mean_frequency_K": 1173, "widest_gap_cm-1": 29, "branch_groups": [{"branches": 109, "range_cm-1": [0, 802], "kinetic_energy_percent": {"B": 67, "Si": 24}}, {"branches": 4, "range_cm-1": [814, 825], "kinetic_energy_percent": {"B": 97}}, {"branches": 22, "range_cm-1": [835, 920], "kinetic_energy_percent": {"B": 96}}, {"branches": 3, "range_cm-1": [949, 953], "kinetic_energy_percent": {"B": 99}}, {"branches": 2, "range_cm-1": [970, 975], "kinetic_energy_percent": {"B": 66, "C": 34}}, {"branches": 3, "range_cm-1": [990, 999], "kinetic_energy_percent": {"B": 90}}, {"branches": 1, "range_cm-1": [1025, 1033], "kinetic_energy_percent": {"B": 58, "C": 35}}, {"branches": 3, "range_cm-1": [1057, 1060], "kinetic_energy_percent": {"B": 98}}], "zero_point_energy_meV_per_atom": 113.7, "vibrational_free_energy_meV_per_atom": {"50 K": 114, "100 K": 113, "200 K": 111, "298 K": 104, "600 K": 58, "1000 K": -52}, "vibrational_entropy_J_per_K_mol_atoms": {"50 K": 0.1, "100 K": 1.0, "200 K": 4.3, "298 K": 8.5, "600 K": 20.5, "1000 K": 31.8}, "isochoric_heat_capacity_J_per_K_mol_atoms": {"50 K": 0.4, "100 K": 2.4, "200 K": 8.0, "298 K": 13.1, "600 K": 20.6, "1000 K": 23.2}, "isochoric_specific_heat_at_298_K_J_per_g_K": 0.826, "mean_on_site_force_constant_N_per_m": {"Ca": 105, "Si": 281, "B": 336, "C": 463}, "rms_displacement_along_one_axis_at_298_K_Å": {"Ca": 0.074, "Si": 0.058, "B": 0.059, "C": 0.054}, "rms_displacement_along_one_axis_at_0_K_Å": {"Ca": 0.047, "Si": 0.043, "B": 0.051, "C": 0.046}, "rms_displacement_by_axis_at_298_K_Å": {"Ca": {"c": 0.074, "perpendicular to c": 0.074}, "Si": {"c": 0.058, "perpendicular to c": 0.057}, "B": {"c": 0.059, "perpendicular to c": 0.058}, "C": {"c": 0.051, "perpendicular to c": 0.055}}}, "ground_state": {"method": "r²SCAN", "program": "dft", "energy_above_hull_meV_per_atom": 0, "magnetic_order": "none"}, "notes_on_the_results": {"notes": ["The optical frequencies at Γ are without the shift of the longitudinal modes, which takes none above the highest.", "The zone's boundary is listed only where a wave doubles the cell. The softest mode there has 64% of its kinetic energy on Ca, 21% on B and 14% on Si, and moves the atoms mostly perpendicular to c. Ca moves furthest."]}, "run_times": {"this_property": ["r²SCAN single point, 250 runs: from 15 s (49 atoms, 4×4×4 k-mesh) to 2.3 min (98 atoms, 32 k-points) on 16 vCPUs, summing to 2.8 h.", "r²SCAN DFPT permittivity and Born charges with their ground state (49 atoms, 50 k-points, further k-points of its own for the field's response): 77 s on 16 vCPUs (Intel Xeon).", "phonopy, phonon spectrum and thermal properties from given force constants (49 atoms): 23 s on 4 vCPUs (Intel Xeon).", "phonopy, phonon density of states from given force constants (49 atoms): 3 s on 4 vCPUs (Intel Xeon).", "phonopy, phonon dispersion from given force constants (49 atoms): 4 s on 4 vCPUs (Intel Xeon).", "Together these used 45 vCPU-hours."]}}